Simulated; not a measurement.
{"step": "cyclo[CH(SiI)CHCHCHCH]* → cyclo[CH(Si)CHCHCHCH]* + I*", "face": "ScSi(010)", "method": "r²SCAN+rVV10 single points in two plane-wave PAW programs, our DFT code and VASP 6.6.1 (at 600 eV, mostly on its GW or hard potentials, with real-space projectors and from a rough start in RPBE), on a saddle and the minima on its two sides, as rev-vdW-DF2 made them from a learned potential's path. They share the slab of 64 atoms, the k-mesh and the smearing. Both values are without spin, so that they can be compared. rev-vdW-DF2 found no moment at the saddle, though r²SCAN may have a lower, magnetic state. The minima needn't be the lowest states of the reactants and products, and a star marks what is adsorbed. This tests the programs, and says nothing of the functional's own error.", "bonded": {"before": "I to 2 Sc; Si to 2 Sc and 1 Si", "top": "I to 2 Sc; Si to 2 Sc and 1 Si", "after": "I to 2 Sc; Si to 2 Sc and 1 Si; C to 1 Sc"}, "top_above_the_minimum_before_it_eV": {"our DFT code": 0.022, "VASP": 0.018, "difference": "0.004 eV, of values near zero"}, "top_above_the_minimum_after_it_eV": {"our DFT code": 1.901, "VASP": 1.914, "difference": "0.013 eV, 0.7% of their mean size"}, "run_times": ["r²SCAN+rVV10 single point on a slab in our DFT code, with a search for lower electronic states, 3 runs (76 atoms): 113 to 154 s each on 16 vCPUs (AMD EPYC, Intel Xeon)."]}